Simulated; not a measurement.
{"property": "energy of slip along a plane", "host": "TaP", "host_structure": "NbAs-type", "slip": "slip by [1 -1 0] on (0 0 1)", "series": ["The slip by [1 -1 0] on (0 0 1) in NbAs-type crystals", "Slip in NbAs-type TaP"], "definition": "It's the generalised stacking-fault energy: the excess over the perfect crystal, for each unit of area, as the crystal above a plane slips on that below. Its highest value is the unstable fault energy, and isn't a dislocation's Peierls barrier. On the straight path the atoms and the cell relax only along the normal. Its second half mirrors its first. No atom relaxes along the vector, and the plane keeps its smallest cell, so a lower route may exist. This slip was chosen for its wide gap and short vector, and needn't be one that the crystal uses. Where the plane has unlike gaps between its layers of atoms, the curve is for one of them, which the structure shows.", "method": "r²SCAN, with plane waves and PAW, in a leaning periodic cell of 16 atoms with no vacuum, and one slip plane in its 23 Å. The learned potential PET-MAD mapped 187 shifts, up to 1.6 Å to either side of the straight path, in each of 2 gaps between atomic planes, and chose the gap. It found no route over 4% lower, and r²SCAN's top fell by under 2% when it was shaken and freed sideways. The plane waves faded out smoothly about a cutoff of 330 eV, with Gaussian smearing of 0.2 eV, and energies are taken to zero width. It was relaxed on 10×10×1 k-points, and its energy is on 17×17×2. The DFT code's search for lower electronic states ran on each final structure, and included magnetic ones. PBEsol, RPBE and LDA repeated the highest points as single points on r²SCAN's structures, at 300, 300 and 300 eV. The structures were scaled by 0.994 for PBEsol, 1.008 for RPBE and 0.988 for LDA, which brings the pure host to that functional's own volume. There is no spin–orbit coupling, and no vibration or temperature. Neighbours are listed out to 3.08 Å, or to 1.22 times the nearest one's distance if that is more.", "known_errors": "The energy of slip hasn't been checked against measurements. Cells half as long again moved six curves' tops by 0.3% on average. A search on a wider grid, with about four times the points, found no lower unbroken path for any of 20 curves drawn at random.", "geometry_r2SCAN": {"vector_in_the_printed_cells_ang": [3.323, 3.323, 0.0], "its_length_ang": 4.7, "gap_between_the_atomic_planes_ang": 1.9}, "straight_path": {"highest_energy_mJ_per_m2": {"r2SCAN": 1891, "PBEsol": 1919, "RPBE": 1722, "LDA": 1962}, "agreement": "The methods agree on the sign. They span 240, or 13% of their mean size.", "its_share_of_the_vector": 0.25, "steepest_slope_r2SCAN_GPa": 25.25, "curve_r2SCAN": {"share_of_the_vector": [0.062, 0.125, 0.188, 0.25, 0.312, 0.375, 0.438, 0.5], "energy_mJ_per_m2": [272, 918, 1610, 1891, 1558, 900, 300, 49.2], "restoring_stress_GPa": [17.37, 24.51, 18.68, -1.6, -18.57, -22.92, -16.03, 0.0], "expansion_along_the_normal_ang": [0.04, 0.14, 0.27, 0.33, 0.27, 0.17, 0.08, 0.04], "shortest_distance_across_the_plane_ang": ["Ta–P 2.43", "Ta–P 2.42", "Ta–P 2.46", "Ta–P 2.49", "Ta–P 2.46", "Ta–P 2.43", "Ta–P 2.45", "Ta–P 2.54"]}, "at_the_highest_point_r2SCAN": {"on_the_coarser_mesh_mJ_per_m2": 1893, "nearest_inequivalent_atoms": [{"element": "Ta", "height_ang": -3.95, "neighbours_ang": "2 P at 2.531, 4 P at 2.536", "bader_charge_e": 1.34}, {"element": "P", "height_ang": -2.04, "neighbours_ang": "6 Ta at 2.531", "bader_charge_e": -1.4}, {"element": "Ta", "height_ang": -1.1, "neighbours_ang": "1 P at 2.488, 4 P at 2.531", "bader_charge_e": 1.31}, {"element": "P", "height_ang": 1.1, "neighbours_ang": "1 Ta at 2.488, 4 Ta at 2.539", "bader_charge_e": -1.31}, {"element": "Ta", "height_ang": 2.06, "neighbours_ang": "2 P at 2.526, 4 P at 2.539", "bader_charge_e": 1.38}, {"element": "P", "height_ang": 3.96, "neighbours_ang": "2 Ta at 2.526, 4 Ta at 2.538", "bader_charge_e": -1.34}], "cell_ang": [[3.323, 0.0, 0.0], [0.0, 3.323, 0.0], [0.831, 0.831, 23.111]], "atoms_ang": ["P 3.323 1.662 0.837", "Ta 1.662 3.323 1.786", "P 3.323 3.323 3.686", "Ta 1.662 1.662 4.635", "P 1.662 3.323 6.533", "Ta 3.323 1.662 7.486", "P 1.662 1.662 9.395", "Ta 3.323 3.323 10.336", "P 0.831 2.493 12.529", "Ta 2.493 0.831 13.491", "P 0.831 0.831 15.393", "Ta 2.493 2.493 16.351", "P 2.493 0.831 18.249", "Ta 0.831 2.493 19.199", "P 2.493 2.493 21.099", "Ta 0.831 0.831 22.048"]}}, "perfect_crystal_r2SCAN": {"space_group": "I4_1md (109)", "unstrained_cell_to_which_the_indices_refer": {"a_ang": 3.323, "b_ang": 3.323, "c_ang": 11.389, "alpha": 90.0, "beta": 90.0, "gamma": 90.0}, "bulk_modulus_at_fixed_shape_and_sites_GPa": 214, "atoms": [{"element": "P", "neighbours_ang": "2 Ta at 2.524, 4 Ta at 2.534", "bader_charge_e": -1.34}, {"element": "Ta", "neighbours_ang": "2 P at 2.524, 4 P at 2.534", "bader_charge_e": 1.34}]}, "run_times": ["r²SCAN relaxation of the perfect crystal, in the DFT code (4 atoms): 161 s on 8 vCPUs (AMD EPYC).", "a search of paths of slip on the learned potential PET-MAD (8 atoms): 39 s on 16 vCPUs (AMD EPYC).", "r²SCAN single points of the perfect crystal, in the DFT code (16 atoms): 49 s on 8 vCPUs (AMD EPYC).", "r²SCAN relaxations and single points along a slip, in the DFT code, 2 runs (16 atoms): 192 to 1,090 s each on 16 vCPUs (AMD EPYC, AMD EPYC 9755).", "PBEsol search for the perfect crystal's volume, in the DFT code (4 atoms): 74 s on 8 vCPUs (Intel Xeon).", "PBEsol single points on r²SCAN's structures, in the DFT code (16 atoms): 240 s on 16 vCPUs (Intel Xeon).", "RPBE search for the perfect crystal's volume, in the DFT code (4 atoms): 83 s on 8 vCPUs (Intel Xeon).", "RPBE single points on r²SCAN's structures, in the DFT code (16 atoms): 146 s on 16 vCPUs (Intel Xeon).", "LDA search for the perfect crystal's volume, in the DFT code (4 atoms): 72 s on 8 vCPUs (Intel Xeon).", "LDA single points on r²SCAN's structures, in the DFT code (16 atoms): 72 s on 16 vCPUs (Intel Xeon)."]}